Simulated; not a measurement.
{"material": "P4₁2₁2 SiO₂(101) on R-3 MnTiO₃(0001)", "family": "junctions of semiconductors and insulators", "design": {"substrate": "MnTiO3", "film": "SiO2 P4_12_12", "fit": 1}, "method": "One abrupt interface between two stoichiometric slabs in vacuum, at 0 K, with the film strained to the substrate. Indices are on the axes of each space group's standard setting. Each crystal was relaxed beforehand in r²SCAN+rVV10 in VASP. The learned potential PET-MAD ranked its faces and endings, and with D3 chose the arrangement, and but for magnetic metals and some other magnets set the film's thinning and inner displacements and each slab's far face, which DFT holds as they are. r²SCAN+rVV10 in our DFT code (PAW, 480 eV, dipole correction) relaxed up to 6 Å on each side of the interface, and the same atoms of each slab alone, for up to three pairs of endings. The values are those of the pair with the highest work of separation less the cost of its two cuts, which is the potential's less what the bare slabs gain in DFT. Band edges are those of the unstrained bulk crystals in HSE06, plus any spin–orbit shift from r²SCAN in VASP, lined up by the atoms' potentials in each slab's middle, and followed to the interface along any field there.", "check_against_measurements": {"summary": "The valence offsets were compared with published measurements on 103 pairs, whatever face was measured, and the conduction offsets on 40, many of them derived from measured gaps. They were 0.91 and 0.93 eV off (root mean square). Half of the valence offsets were within 0.38 eV, but 19 missed by over 1 eV, and the worst by 3.9 eV. Sorted afterwards, those with a face that is said to be made neutral by a partly filled plane, or with a warning of a field, did no better than predicting no change, and those with a gap of over 6 eV were about 1.2 eV off. The work and the dipole are unchecked. About a fifth of the library was added after this comparison: most of its magnets, ordered alloys and semimetals, every crystal of over 24 atoms, and those with Pr, Nd or a noble gas.", "properties": {"valence offset": {"bar": "missed, with a mean error in a change of 0.92 eV, against a bar of 0.35 and 1.76 for predicting no change", "least_change_taken_as_resolved": "0.95 eV"}, "conduction offset": {"bar": "missed, with a mean error in a change of 0.70 eV, against a bar of 0.35 and 1.42 for predicting no change", "least_change_taken_as_resolved": "0.95 eV"}}}, "known_limit": "Our DFT code often warns that a k-mesh, which is shifted off Γ, lacks the crystal's symmetry. For 107 bulk crystals with that warning, the HSE06 gaps were within 0.1 eV of VASP's. Its effect on the slabs is untested.", "warnings": ["HSE06 can miss a magnet's gap by over 1 eV. It makes those of iron(III)'s and chromium(III)'s oxides too wide, and those of manganese(II)'s compounds too narrow.", "Nothing tests how far the two crystals would react in time, or whether this interface could be grown. Other faces, endings or oxygen contents can give very different values."], "caution": "Some of these results are doubtful; see the notes after them.", "substrate": {"formula": "MnTiO3", "space_group": "R-3", "lattice_lengths_A": [5.113, 5.113, 14.144], "face": "(0001)", "cells_in_the_ending": 1, "outer_planes_before_relaxing": "Mn, O₃ at 0.9 Å, Ti at 1.7 Å, Ti at 2.3 Å", "on_the_relaxed_bare_face": "each element's outermost atom lies at a depth of 0.0 Å for Mn, 0.4 Å for O and 1.2 Å for Ti", "space_group_note": "The group is that without the spins. The cell was relaxed in a magnetic order of lower symmetry.", "hse06_gap_eV": 3.36, "r2scan_rvv10_gap_without_spin_orbit_coupling_eV": 1.86, "spin_orbit_coupling_included": false, "bare_ionisation_energy_eV": 5.3, "bare_electron_affinity_eV": 1.94}, "film": {"formula": "SiO2", "space_group": "P4_12_12", "lattice_lengths_A": [4.954, 4.954, 6.855], "face": "(101)", "cells_in_the_ending": 1, "outer_planes_before_relaxing": "O, SiO at 1.5 Å, SiO₂ at 2.0 Å, SiO₂ at 2.5 Å", "on_the_relaxed_bare_face": "each element's outermost atom lies at a depth of 0.0 Å for O and 1.2 Å for Si", "note": "The lattice lengths are the unstrained crystal's, and the bare levels the strained film's.", "hse06_gap_eV": 7.56, "r2scan_rvv10_gap_without_spin_orbit_coupling_eV": 6.27, "spin_orbit_coupling_included": false, "bare_ionisation_energy_eV": 11.76, "bare_electron_affinity_eV": 4.21}, "fit": "1 cell of SiO₂(101) on 2 of MnTiO₃(0001), with [010] along [1-210], in 45.3 Å² and 140 atoms; the film is strained by +4.7% and +3.2% in the plane and +0.5% along its normal", "values": {"valence_offset_eV": -2.81, "conduction_offset_eV": 1.39, "work_of_separation_J_per_m2": 1.25, "shortest_distance_across_A": 1.79, "interface_dipole_eV": 3.65, "alignment": "straddling (type I), with the lower conduction edge in MnTiO₃ and the higher valence edge in MnTiO₃"}, "standard_errors": {"valence_offset_eV": 0.14, "conduction_offset_eV": 0.14, "interface_dipole_eV": 0.14}, "definitions": {"valence_offset_eV": "The film's valence edge less the substrate's.", "conduction_offset_eV": "The film's conduction edge less the substrate's.", "work_of_separation_J_per_m2": "The energy to part the interface into two relaxed slabs, with the film still strained.", "shortest_distance_across_A": "The shortest distance between an atom of the substrate and one of the film.", "interface_dipole_eV": "How far joining raises the film's levels against the substrate's, from where a common vacuum level puts them.", "standard_errors": "Rough allowances for tied endings, a field in a slab, charge in r²SCAN's bands or a semimetal's gap on the k-mesh. They aren't statistical, and leave out the method's own error."}, "search": ["the learned potential PET-MAD, with D3's dispersion, relaxed 32 placings, and has a work of separation of 0.99 J/m² for this one", "MnTiO₃ ends, before relaxing and in one cell of its face, in Mn, O₃ at 0.9 Å, Ti at 1.7 Å, Ti at 2.3 Å", "SiO₂ ends, before relaxing and in one cell of its face, in O, SiO at 1.5 Å, SiO₂ at 2.0 Å, SiO₂ at 2.5 Å", "SiO₂ is chiral, and the search may have laid it in either hand", "the potential has no spin, and was given Mg in place of Mn"], "other_endings": [], "bonding": "shortest distance across 1.79 Å (O–Mn, the film's atom first); contacts within 1.17 times their covalent radii and 0.7 Å of both atoms' shortest: O–Mn 2.2 per nm² at 1.79 Å, Si–Mn 2.2 per nm² at 2.77 Å", "magnetism": ["bulk MnTiO₃ is antiferromagnetic, with 4.4 µB on Mn, which came lowest from 8 collinear starts in VASP's r²SCAN before it was relaxed, though another nearly ties with it; longer and non-collinear orders weren't tried, and the real crystal's may differ", "in our DFT code's spheres, which differ from VASP's, its magnetic atoms nearest the interface have 3.1 to 3.6 µB on Mn, against 3.8 µB on Mn at the bare face; inside the slab they have 4.0 µB on Mn", "MnTiO₃'s cells are counted as magnetic ones, and its slab's moments needn't cancel", "with spins started as in the bulk, the joined cell has 1.9 µB, and its parts 0.0"], "moments_of_the_structures_atoms_bohr_magnetons": [3.74, 0.04, 0.04, 0.04, 0.05, 0.01, 0.01, 0.01, 0.01, -3.94, 4.02, 0.0, 0.0, 0.0, -0.03, 0.01, -0.0, -0.0, -0.0, -4.04, 4.04, 0.0, 0.0, 0.0, -0.01, 0.01, -0.0, -0.0, -0.01, -4.02, 4.02, 0.0, -0.0, 0.0, -0.02, -0.05, -0.02, -0.03, -0.03, -3.1, 3.74, 0.04, 0.04, 0.04, 0.05, 0.01, 0.01, 0.01, 0.01, -3.94, 4.02, 0.0, 0.0, 0.0, -0.03, 0.01, -0.0, -0.0, -0.0, -4.04, 4.04, 0.0, 0.0, 0.0, -0.01, 0.01, -0.0, -0.01, -0.0, -4.02, 4.04, 0.0, 0.0, 0.0, -0.02, -0.03, -0.01, -0.03, -0.01, -3.6, -0.04, 0.0, -0.0, -0.0, 0.0, 0.0, 0.0, 0.0, -0.0, 0.0, 0.0, 0.0, -0.0, 0.0, 0.0, 0.0, 0.0, -0.0, 0.0, 0.0, 0.0, 0.0, 0.0, 0.0, 0.0, 0.0, 0.0, 0.0, 0.0, 0.0, 0.0, 0.0, -0.0, 0.0, -0.0, 0.0, 0.0, 0.0, 0.0, 0.0, -0.0, -0.0, 0.0, 0.0, 0.0, 0.0, 0.0, 0.0, 0.0, 0.0, 0.03, 0.0, 0.0, 0.03, 0.04, 0.06, -0.0, -0.0, -0.0, -0.04], "structure": {"cell_A": [[5.113, 0.0, 0.0], [0.0, 8.856, 0.0], [0.0, 0.0, 53.76]], "symbols": "Mn O O O Ti Ti O O O Mn Mn O O O Ti Ti O O O Mn Mn O O O Ti Ti O O O Mn Mn O O O Ti Ti O O O Mn Mn O O O Ti Ti O O O Mn Mn O O O Ti Ti O O O Mn Mn O O O Ti Ti O O O Mn Mn O O O Ti Ti O O O Mn O Si O O Si O O Si O O Si O O Si O O Si O O Si O O Si O O Si O O Si O O Si O O Si O O Si O O Si O O Si O O Si O O Si O O Si O O Si O O Si O", "substrate_atoms": 80, "positions_from_the_learned_potential_A": [[2.55, 4.43, 7.37], [1.65, 2.77, 7.65], [4.13, 1.61, 7.65], [1.88, 0.04, 7.65], [5.11, 2.95, 8.45], [2.55, 1.48, 8.97], [0.86, 1.61, 9.82], [3.52, 2.87, 9.82], [0.73, 4.37, 9.82], [2.56, 4.43, 10.75], [5.11, 2.95, 11.32], [4.24, 1.29, 12.22], [1.56, 0.11, 12.22], [1.88, 3.02, 12.22], [2.56, 1.48, 13.05], [2.56, 4.43, 13.6], [3.43, 0.18, 14.43], [1.0, 1.36, 14.43], [3.24, 2.88, 14.43], [5.11, 2.95, 15.33], [2.56, 1.48, 16.03], [4.24, 4.24, 16.93], [1.56, 3.07, 16.93], [4.43, 1.55, 16.93], [2.56, 4.43, 17.77], [5.11, 2.95, 18.32], [3.43, 3.14, 19.15], [1.0, 4.31, 19.15], [0.68, 1.41, 19.15], [2.57, 1.48, 20.08], [2.56, 4.43, 20.55], [1.73, 2.91, 21.63], [4.13, 1.6, 21.52], [1.88, 0.07, 21.5], [5.1, 2.92, 22.51], [2.57, 1.45, 22.93], [0.88, 1.59, 23.66], [3.53, 2.8, 23.74], [0.67, 4.39, 23.76], [5.11, 0.0, 24.4], [5.11, 8.86, 7.37], [4.21, 7.2, 7.65], [1.57, 6.04, 7.65], [4.44, 4.47, 7.65], [2.55, 7.38, 8.45], [5.11, 5.9, 8.97], [3.42, 6.04, 9.82], [0.97, 7.3, 9.82], [3.28, 8.8, 9.82], [5.11, 0.0, 10.75], [2.56, 7.38, 11.32], [1.68, 5.72, 12.22], [4.11, 4.54, 12.22], [4.43, 7.45, 12.22], [5.11, 5.9, 13.05], [5.11, 8.86, 13.6], [0.88, 4.61, 14.43], [3.56, 5.79, 14.43], [0.68, 7.31, 14.43], [2.56, 7.38, 15.33], [5.11, 5.9, 16.03], [1.68, 8.67, 16.93], [4.11, 7.49, 16.93], [1.88, 5.97, 16.93], [5.11, 8.86, 17.77], [2.56, 7.38, 18.32], [0.88, 7.56, 19.15], [3.56, 8.74, 19.15], [3.24, 5.83, 19.15], [5.11, 5.91, 20.13], [5.11, 8.86, 20.7], [4.25, 7.2, 21.53], [1.62, 5.89, 21.62], [4.27, 4.49, 21.65], [2.56, 7.41, 22.45], [5.1, 5.93, 22.99], [3.44, 6.1, 23.77], [0.96, 7.33, 23.66], [3.29, 8.8, 23.68], [2.55, 4.43, 23.28], [2.74, 3.3, 46.39], [3.13, 2.65, 45.05], [3.11, 0.95, 44.97], [4.66, 2.95, 44.5], [0.28, 6.81, 44.18], [3.92, 7.34, 44.2], [1.4, 7.9, 44.31], [2.86, 8.61, 43.98], [2.14, 3.1, 43.78], [0.64, 5.32, 43.95], [0.65, 3.64, 43.61], [2.86, 0.15, 42.43], [0.27, 3.57, 42.06], [3.03, 8.62, 40.87], [2.77, 7.02, 40.8], [4.55, 0.12, 40.45], [0.05, 3.93, 40.52], [3.66, 4.52, 40.36], [1.11, 5.07, 40.07], [2.6, 5.66, 39.91], [2.0, 0.62, 39.98], [0.22, 2.57, 39.64], [0.48, 0.97, 39.54], [2.85, 6.07, 38.37], [0.29, 0.49, 38.02], [3.03, 5.59, 36.85], [2.77, 3.98, 36.75], [4.55, 5.94, 36.41], [0.05, 0.89, 36.48], [3.66, 1.48, 36.32], [1.11, 2.03, 36.03], [2.6, 2.63, 35.88], [2.0, 6.43, 35.94], [0.22, 8.39, 35.6], [0.48, 6.79, 35.51], [2.85, 3.03, 34.34], [0.29, 6.3, 33.98], [3.03, 2.55, 32.81], [2.77, 0.95, 32.72], [4.55, 2.9, 32.38], [0.05, 6.71, 32.44], [3.66, 7.3, 32.29], [1.11, 7.85, 32.0], [2.6, 8.44, 31.84], [2.0, 3.4, 31.9], [0.21, 5.36, 31.55], [0.48, 3.77, 31.49], [2.81, 8.77, 30.29], [0.32, 3.44, 29.89], [3.33, 8.7, 28.79], [3.35, 7.05, 28.37], [4.82, 0.43, 28.77], [0.43, 3.78, 28.34], [4.14, 4.52, 27.85], [1.54, 5.01, 28.11], [3.0, 5.57, 28.05], [2.26, 0.54, 27.85], [0.68, 2.51, 27.45], [0.69, 0.85, 27.49], [0.15, 0.08, 26.27]], "relaxed_positions_A": [[2.55, 4.43, 7.37], [1.65, 2.77, 7.65], [4.13, 1.61, 7.65], [1.88, 0.04, 7.65], [5.11, 2.95, 8.45], [2.55, 1.48, 8.97], [0.86, 1.61, 9.82], [3.52, 2.87, 9.82], [0.73, 4.37, 9.82], [2.56, 4.43, 10.75], [5.11, 2.95, 11.32], [4.24, 1.29, 12.22], [1.56, 0.11, 12.22], [1.88, 3.02, 12.22], [2.56, 1.48, 13.05], [2.56, 4.43, 13.6], [3.43, 0.18, 14.43], [1.0, 1.36, 14.43], [3.24, 2.88, 14.43], [5.11, 2.95, 15.33], [2.56, 1.48, 16.03], [4.24, 4.24, 16.93], [1.56, 3.07, 16.93], [4.43, 1.55, 16.93], [2.56, 4.43, 17.77], [5.11, 2.95, 18.32], [3.43, 3.14, 19.15], [1.0, 4.31, 19.15], [0.68, 1.41, 19.15], [2.56, 1.49, 20.05], [2.56, 4.45, 20.76], [1.64, 2.82, 21.69], [4.1, 1.7, 21.67], [1.87, 0.12, 21.62], [5.09, 3.02, 22.61], [2.54, 1.59, 23.01], [0.84, 1.63, 23.83], [3.45, 2.96, 23.88], [0.75, 4.47, 23.88], [5.1, 0.03, 24.42], [5.11, 8.86, 7.37], [4.21, 7.2, 7.65], [1.57, 6.04, 7.65], [4.44, 4.47, 7.65], [2.55, 7.38, 8.45], [5.11, 5.9, 8.97], [3.42, 6.04, 9.82], [0.97, 7.3, 9.82], [3.28, 8.8, 9.82], [5.11, 0.0, 10.75], [2.56, 7.38, 11.32], [1.68, 5.72, 12.22], [4.11, 4.54, 12.22], [4.43, 7.45, 12.22], [5.11, 5.9, 13.05], [5.11, 8.86, 13.6], [0.88, 4.61, 14.43], [3.56, 5.79, 14.43], [0.68, 7.31, 14.43], [2.56, 7.38, 15.33], [5.11, 5.9, 16.03], [1.68, 8.67, 16.93], [4.11, 7.49, 16.93], [1.88, 5.97, 16.93], [5.11, 8.86, 17.77], [2.56, 7.38, 18.32], [0.88, 7.56, 19.15], [3.56, 8.74, 19.15], [3.24, 5.83, 19.15], [5.11, 5.92, 20.05], [5.09, 8.91, 20.77], [4.2, 7.22, 21.61], [1.58, 6.05, 21.63], [4.43, 4.53, 21.67], [2.54, 7.43, 22.5], [5.11, 5.93, 22.99], [3.45, 6.13, 23.85], [0.93, 7.36, 23.71], [3.37, 8.9, 23.72], [2.6, 4.61, 24.62], [2.97, 2.71, 46.17], [3.36, 2.06, 44.84], [3.33, 0.36, 44.75], [4.88, 2.36, 44.28], [0.51, 6.22, 43.96], [4.14, 6.74, 43.98], [1.62, 7.3, 44.09], [3.08, 8.02, 43.77], [2.36, 2.51, 43.57], [0.86, 4.73, 43.74], [0.87, 3.05, 43.4], [3.09, -0.45, 42.22], [0.49, 2.97, 41.84], [3.26, 8.02, 40.65], [2.99, 6.42, 40.58], [4.78, -0.47, 40.23], [0.27, 3.33, 40.3], [3.89, 3.93, 40.14], [1.33, 4.48, 39.85], [2.83, 5.07, 39.7], [2.22, 0.02, 39.76], [0.44, 1.98, 39.42], [0.7, 0.38, 39.33], [3.07, 5.47, 38.16], [0.52, -0.11, 37.8], [3.26, 4.99, 36.63], [2.99, 3.39, 36.54], [4.78, 5.35, 36.2], [0.27, 0.3, 36.26], [3.89, 0.89, 36.11], [1.33, 1.44, 35.82], [2.83, 2.03, 35.66], [2.22, 5.84, 35.72], [0.44, 7.8, 35.38], [0.7, 6.19, 35.29], [3.07, 2.44, 34.12], [0.52, 5.71, 33.76], [3.26, 1.95, 32.59], [2.99, 0.35, 32.5], [4.78, 2.31, 32.16], [0.27, 6.12, 32.22], [3.89, 6.71, 32.07], [1.33, 7.26, 31.78], [2.83, 7.85, 31.62], [2.22, 2.8, 31.68], [0.44, 4.76, 31.38], [0.7, 3.17, 31.25], [3.09, 8.14, 30.08], [0.48, 2.87, 29.68], [3.49, 8.15, 28.52], [3.32, 6.67, 27.85], [5.01, -0.13, 28.45], [0.49, 3.45, 28.16], [4.21, 4.17, 27.81], [1.65, 4.57, 27.97], [3.02, 5.16, 27.31], [2.48, 0.36, 27.85], [0.69, 2.15, 27.23], [0.94, 0.55, 27.39], [0.72, -0.24, 26.03]], "largest_force_eV_per_A": 0.088}, "notes_on_the_results": {"warnings": ["The slab of MnTiO₃ carries a field, by which its levels are put 0.21 eV higher at the interface than in its middle. The values are less sure for that.", "The slab of SiO₂ carries a field, by which its levels are put 0.94 eV higher at the interface than in its middle. The values are less sure for that.", "Alone, the slab of SiO₂ has states deep in its gap, as a face that isn't fully reconstructed does. Its bare levels, the dipole and the work may therefore be far from a real surface's, and so may the line-up where the crystals hardly bond."]}, "run_times": ["structure search with the learned potential PET-MAD and D3 (140 atoms): 411 s on 16 vCPUs (AMD EPYC).", "r²SCAN+rVV10 potentials and edges of a bulk crystal in our DFT code, 2 runs (10 to 12 atoms): 4 to 14 s each on 16 vCPUs (AMD EPYC).", "HSE06 band edges of a bulk crystal in our DFT code, 2 runs (10 to 12 atoms): 8 to 20 s each on 16 vCPUs (AMD EPYC).", "r²SCAN+rVV10 relaxation of a slab in our DFT code, 4 runs (60 to 140 atoms): 103 to 1,999 s each on 16 vCPUs (AMD EPYC, Intel Xeon).", "r²SCAN+rVV10 single point of a slab in our DFT code, 3 runs (60 to 140 atoms): 32 to 558 s each on 16 vCPUs (Intel Xeon)."]}